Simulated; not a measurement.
{"formula": "LiBa2AlO4", "space_group": "P2_1/m", "property": "effective masses", "method": {"name": "r²SCAN without spin–orbit coupling or phonons, as the bare bands' conductivity masses, averaged over each edge's carriers at 300 K", "program": "The DFT code and BoltzTraP2 26.3.1", "known_error": "We have no test on bands as narrow as its holes', whose masses depend strongly on the functional, and whose real carriers often hop as small polarons, while in our tests the electrons' masses of 12 semiconductors were 8% off HSE06's."}, "notes": ["A carrier's mass is the harmonic mean over directions.", "The distance to the next band is the least at one k-point, among the states within 0.1 eV of the edge.", "Values are capped at 50 mₑ. A heavier mass is only rough, and the interpolation's noise can make it far too light.", "Coordinates of k are in the reciprocal axes of the conventional cell.", "The remaining notes are on the crystal's structure and ground state.", "The gap in r²SCAN is typically 20 to 30% too narrow, by our tests."], "values": {"electron_mass_mₑ": 0.95, "electron_masses_by_direction_mₑ": {"at 4° from c": 0.56, "at 4° from the normal to the bc plane": 0.97, "along b": 2.8}, "electron_density_of_states_mass_mₑ": 1.2, "effective_density_of_conduction_states_at_300_K_per_cm3": 3.1e+19, "conduction_bottom_at": "zone-boundary point k = (0.5, 0, 0)", "distance_to_the_next_conduction_band_eV": 0.47, "hole_mass_mₑ": 5.3, "hole_masses_by_direction_mₑ": {"along b": 2.8, "at 4° from [101]": 5.0, "at 6° from [10−1]": "over 50"}, "hole_density_of_states_mass_mₑ": 6.3, "effective_density_of_valence_states_at_300_K_per_cm3": 3.9e+20, "valence_top_at": "Γ", "distance_to_the_next_valence_band_eV": 0.07}, "structure": {"cell": {"a": 6.193, "b": 5.782, "c": 7.284, "beta": 110.59}, "sites": [["Li", "2e", 0.152, 0.25, 0.3677], ["Ba", "2e", 0.6896, 0.25, 0.4133], ["Ba", "2e", 0.7691, 0.25, 0.9444], ["Al", "2e", 0.2066, 0.25, 0.7887], ["O", "2e", 0.3753, 0.25, 0.0416], ["O", "2e", 0.3752, 0.25, 0.6299], ["O", "4f", 0.0201, 0.0085, 0.732]], "relaxed_in": "r²SCAN", "starting_structure": "a guess, made by putting other elements into another crystal's structure, and relaxing or resizing it with learned potentials"}, "ground_state": {"method": "r²SCAN", "program": "dft", "energy_above_hull_meV_per_atom": 0, "magnetic_order": "none"}, "notes_on_the_results": {"notes": ["Holes, whose edge lies at Γ: 2.84 mₑ along b, 5.05 at 4° from [101] and 52 at 6° from [10−1], with a harmonic mean of 5.27. Their density-of-states mass, with all bands and valleys, is 6.28 mₑ. At the edge's own wavevector, the next band lies 0.27 eV lower. Among the states within 0.1 eV of the edge, that vertical distance falls to about 0.07 eV."]}, "run_times": {"this_property": ["r²SCAN single point with band energies, 5 runs (16 atoms, 36 k-points): from 8 s (bands at 70 k-points) to 17 s (bands at 320 k-points) on 16 vCPUs (AMD EPYC), summing to 59 s.", "BoltzTraP2, band interpolation and Boltzmann transport (16 atoms, 7 bands, 571 irreducible k-points): 6 s on 4 vCPUs (Intel Xeon).", "Together these used 16 vCPU-minutes."]}}